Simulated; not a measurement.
{"series": "Selective deposition: each precursor on a layer of aniline on bare Cu(110)", "what_changes": "the precursor", "about": "These values are gathered from the members' own records, and the series may have further members that aren't given here. A pair of members is compared in the methods that have both. The methods disagree on it if two put it in opposite orders, each by more than any stated margin, and it's otherwise too close to tell if one is within that margin. Signs are counted likewise. A percentage is null where the mean size is within the margin. Agreement between methods doesn't show that they're right.", "quantities": [{"quantity": "the whole precursor's adsorption energy on the full layer, in eV", "methods_and_checks": ["Plane-wave PAW DFT on slabs in the DFT code. Learned potentials proposed the structures, r²SCAN+rVV10 converged them, and any other method is a single point on those. Energies have no zero-point terms. Each member has the fastest of its searched reactions, by transition-state theory at 250 °C and 10 Pa, so the sort can change along the series. A product can fall back until its by-product leaves, or until a further step uses it up, which is assumed to take a second. An H atom that splits off an arriving molecule on a metal is assumed not to return. The layer is one packing in a small periodic cell, on an ideal slab, and a missing molecule repeats in every cell. A real layer has a range of gaps, and boundaries and dirt, and can spread aside to make room. A co-reactant can also change it, as by hydrolysing a silane's remaining ligands. So these numbers don't say whether a real film grows. No barrier in a layer has been checked against a measurement. Forty cases on layers were searched again, from another seed and with twice the effort. In r²SCAN+rVV10, 76 bound states moved by 0.06 eV on average (5% of the binding), and three were lower by 0.2 to 0.9 eV. 126 reactions' tops moved by 0.15 eV (13% of their mean distance from the gas's level): 12 were lower by 0.2 to 1.3 eV, and 14 higher by 0.2 to 1.0. So the fastest rate at 250 °C moved over a hundredfold on 17 of 75 faces. Both searches share their potentials and their rules for sites, and can miss the same path. These are calculated steps on ideal slabs, and no forecast of whether or where a film grows, even where the methods agree. A rule that we built on such steps called 22 of 50 published cases of selective deposition rightly (44%), where always saying “no selectivity” gets 25."], "members": [{"member": "Hf(NMe₂)₄ [tetrakis(dimethylamido)hafnium]", "r²SCAN+rVV10": -0.79, "rev-vdW-DF2": -0.66, "optB88-vdW": -1.02}, {"member": "HfCl₄ [hafnium tetrachloride]", "r²SCAN+rVV10": -0.69, "rev-vdW-DF2": -0.48, "optB88-vdW": -0.67}, {"member": "MoCl₅ [molybdenum pentachloride]", "note": "It binds more strongly beyond a barrier to its entry. It's held by a transfer of charge, with no bond, and so this depends on its coverage.", "r²SCAN+rVV10": -1.56, "rev-vdW-DF2": -1.17, "optB88-vdW": -1.43}, {"member": "MoO₂Cl₂ [dichlorodioxomolybdenum]", "note": "It binds more strongly beyond a barrier to its entry.", "r²SCAN+rVV10": -0.77, "rev-vdW-DF2": -0.59, "optB88-vdW": -0.79}, {"member": "Ru(EtCp)₂ [bis(ethylcyclopentadienyl)ruthenium]", "r²SCAN+rVV10": -0.89, "rev-vdW-DF2": -0.76, "optB88-vdW": -1.08}]}, {"quantity": "the energy of the fastest reaction's top on the full layer, from the reactants, in eV", "methods_and_checks": ["Plane-wave PAW DFT on slabs in the DFT code. Learned potentials proposed the structures, r²SCAN+rVV10 converged them, and any other method is a single point on those. Energies have no zero-point terms. Each member has the fastest of its searched reactions, by transition-state theory at 250 °C and 10 Pa, so the sort can change along the series. A product can fall back until its by-product leaves, or until a further step uses it up, which is assumed to take a second. An H atom that splits off an arriving molecule on a metal is assumed not to return. The layer is one packing in a small periodic cell, on an ideal slab, and a missing molecule repeats in every cell. A real layer has a range of gaps, and boundaries and dirt, and can spread aside to make room. A co-reactant can also change it, as by hydrolysing a silane's remaining ligands. So these numbers don't say whether a real film grows. No barrier in a layer has been checked against a measurement. Forty cases on layers were searched again, from another seed and with twice the effort. In r²SCAN+rVV10, 76 bound states moved by 0.06 eV on average (5% of the binding), and three were lower by 0.2 to 0.9 eV. 126 reactions' tops moved by 0.15 eV (13% of their mean distance from the gas's level): 12 were lower by 0.2 to 1.3 eV, and 14 higher by 0.2 to 1.0. So the fastest rate at 250 °C moved over a hundredfold on 17 of 75 faces. Both searches share their potentials and their rules for sites, and can miss the same path. These are calculated steps on ideal slabs, and no forecast of whether or where a film grows, even where the methods agree. A rule that we built on such steps called 22 of 50 published cases of selective deposition rightly (44%), where always saying “no selectivity” gets 25."], "members": [{"member": "Hf(NMe₂)₄ [tetrakis(dimethylamido)hafnium]", "note": "Hf(NMe₂)₄ → C₈H₂₃HfN₄* + H*, by C–H scission.", "r²SCAN+rVV10": 0.39, "rev-vdW-DF2": 0.65, "optB88-vdW": 0.25}, {"member": "HfCl₄ [hafnium tetrachloride]", "note": "HfCl₄ → HfCl₃* + Cl*. Its top is a constrained structure, and no saddle. Somewhere on its path inhibitors have moved across the face, with no barrier calculated for that.", "r²SCAN+rVV10": 0.12, "rev-vdW-DF2": 0.42, "optB88-vdW": 0.3}, {"member": "MoCl₅ [molybdenum pentachloride]", "note": "MoCl₅ → MoCl₅*, between the inhibitors. Its top is a constrained structure, and no saddle.", "r²SCAN+rVV10": -1.22, "rev-vdW-DF2": -0.73, "optB88-vdW": -1.05}, {"member": "MoO₂Cl₂ [dichlorodioxomolybdenum]", "note": "[C₆H₆N]* + MoO₂Cl₂ → Cl* + [C₆H₆N]MoO₂Cl, where the inhibitor's group is in square brackets. Its top is a constrained structure, and no saddle.", "r²SCAN+rVV10": -0.39, "rev-vdW-DF2": -0.02, "optB88-vdW": -0.15}, {"member": "Ru(EtCp)₂ [bis(ethylcyclopentadienyl)ruthenium]", "note": "Ru(EtCp)₂ → C₁₄H₁₇Ru* + H*, by C–H scission.", "r²SCAN+rVV10": 1.0, "rev-vdW-DF2": 1.24, "optB88-vdW": 0.94}]}, {"quantity": "the whole precursor's adsorption energy on the layer with one molecule missing, in eV", "methods_and_checks": ["Plane-wave PAW DFT on slabs in the DFT code. Learned potentials proposed the structures, r²SCAN+rVV10 converged them, and any other method is a single point on those. Energies have no zero-point terms. Each member has the fastest of its searched reactions, by transition-state theory at 250 °C and 10 Pa, so the sort can change along the series. A product can fall back until its by-product leaves, or until a further step uses it up, which is assumed to take a second. An H atom that splits off an arriving molecule on a metal is assumed not to return. The layer is one packing in a small periodic cell, on an ideal slab, and a missing molecule repeats in every cell. A real layer has a range of gaps, and boundaries and dirt, and can spread aside to make room. A co-reactant can also change it, as by hydrolysing a silane's remaining ligands. So these numbers don't say whether a real film grows. No barrier in a layer has been checked against a measurement. Forty cases on layers were searched again, from another seed and with twice the effort. In r²SCAN+rVV10, 76 bound states moved by 0.06 eV on average (5% of the binding), and three were lower by 0.2 to 0.9 eV. 126 reactions' tops moved by 0.15 eV (13% of their mean distance from the gas's level): 12 were lower by 0.2 to 1.3 eV, and 14 higher by 0.2 to 1.0. So the fastest rate at 250 °C moved over a hundredfold on 17 of 75 faces. Both searches share their potentials and their rules for sites, and can miss the same path. These are calculated steps on ideal slabs, and no forecast of whether or where a film grows, even where the methods agree. A rule that we built on such steps called 22 of 50 published cases of selective deposition rightly (44%), where always saying “no selectivity” gets 25."], "members": [{"member": "Hf(NMe₂)₄ [tetrakis(dimethylamido)hafnium]", "r²SCAN+rVV10": -1.68, "rev-vdW-DF2": -1.12, "optB88-vdW": -1.57}, {"member": "HfCl₄ [hafnium tetrachloride]", "r²SCAN+rVV10": -2.65, "rev-vdW-DF2": -2.05, "optB88-vdW": -2.17}, {"member": "MoCl₅ [molybdenum pentachloride]", "r²SCAN+rVV10": -3.88, "rev-vdW-DF2": -2.99, "optB88-vdW": -3.29}, {"member": "MoO₂Cl₂ [dichlorodioxomolybdenum]", "r²SCAN+rVV10": -2.87, "rev-vdW-DF2": -2.14, "optB88-vdW": -2.28}, {"member": "Ru(EtCp)₂ [bis(ethylcyclopentadienyl)ruthenium]", "r²SCAN+rVV10": -1.43, "rev-vdW-DF2": -1.02, "optB88-vdW": -1.41}]}, {"quantity": "the energy of the fastest reaction's top on the layer with one molecule missing, from the reactants, in eV", "methods_and_checks": ["Plane-wave PAW DFT on slabs in the DFT code. Learned potentials proposed the structures, r²SCAN+rVV10 converged them, and any other method is a single point on those. Energies have no zero-point terms. Each member has the fastest of its searched reactions, by transition-state theory at 250 °C and 10 Pa, so the sort can change along the series. A product can fall back until its by-product leaves, or until a further step uses it up, which is assumed to take a second. An H atom that splits off an arriving molecule on a metal is assumed not to return. The layer is one packing in a small periodic cell, on an ideal slab, and a missing molecule repeats in every cell. A real layer has a range of gaps, and boundaries and dirt, and can spread aside to make room. A co-reactant can also change it, as by hydrolysing a silane's remaining ligands. So these numbers don't say whether a real film grows. No barrier in a layer has been checked against a measurement. Forty cases on layers were searched again, from another seed and with twice the effort. In r²SCAN+rVV10, 76 bound states moved by 0.06 eV on average (5% of the binding), and three were lower by 0.2 to 0.9 eV. 126 reactions' tops moved by 0.15 eV (13% of their mean distance from the gas's level): 12 were lower by 0.2 to 1.3 eV, and 14 higher by 0.2 to 1.0. So the fastest rate at 250 °C moved over a hundredfold on 17 of 75 faces. Both searches share their potentials and their rules for sites, and can miss the same path. These are calculated steps on ideal slabs, and no forecast of whether or where a film grows, even where the methods agree. A rule that we built on such steps called 22 of 50 published cases of selective deposition rightly (44%), where always saying “no selectivity” gets 25."], "members": [{"member": "Hf(NMe₂)₄ [tetrakis(dimethylamido)hafnium]", "note": "Hf(NMe₂)₄ → C₈H₂₃HfN₄* + H*, by C–H scission.", "r²SCAN+rVV10": -0.91, "rev-vdW-DF2": -0.53, "optB88-vdW": -0.95}, {"member": "HfCl₄ [hafnium tetrachloride]", "note": "No further reaction was searched, since in the learned potential the precursor reacts freely with the face itself. The products of scission of its Hf–Cl bond didn't keep their bonds as DFT relaxed them."}, {"member": "MoCl₅ [molybdenum pentachloride]", "note": "MoCl₅ → MoCl₄* + Cl*. Somewhere on its path inhibitors have moved across the face, with no barrier calculated for that. Somewhere on its path other bonds changed too, or an inhibitor was pushed up.", "r²SCAN+rVV10": -3.71, "rev-vdW-DF2": -2.75, "optB88-vdW": -2.99}, {"member": "MoO₂Cl₂ [dichlorodioxomolybdenum]", "note": "MoO₂Cl₂ → MoO₂Cl* + Cl*. It's taken to have no barrier, which DFT didn't test."}, {"member": "Ru(EtCp)₂ [bis(ethylcyclopentadienyl)ruthenium]", "note": "Ru(EtCp)₂ → C₁₄H₁₇Ru* + H*, by C–H scission.", "r²SCAN+rVV10": 0.02, "rev-vdW-DF2": 0.32, "optB88-vdW": -0.01}]}]}